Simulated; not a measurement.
{"formula": "Y3AgGeS7", "space_group": "P6_3", "property": "Bader charges", "method": {"name": "r²SCAN, with Bader's analysis of the density", "program": "our DFT code", "known_error": "In our tests on over 100 crystals, our DFT code's and VASP's mean charges of an element differed by 0.01 e in the median, and by about 0.3 e at most, in perchlorates, where our DFT code's match a calculation with all the electrons."}, "notes": ["Sites are numbered by element in the order of the structure's list, and are given only where an element's atoms differ by 0.05 e or more.", "A Bader charge is not an oxidation state: in a salt it's usually smaller, and in an alloy it also counts how the atoms share the space.", "Our own script averages the atoms' charges, and gives any maximum of the density on a bond between two like atoms of a non-metal or metalloid to those atoms.", "The remaining notes are on the crystal's structure and ground state.", "r²SCAN puts Cu's and Ag's filled d levels too high, so such a compound's gap is typically 0.6 to 1.1 eV too narrow, and can close."], "structure": {"cell": {"a": 10.01, "c": 5.786}, "sites": [["Ag", "2a", 0, 0, 0], ["Y", "6c", 0.133, 0.3612, 0.3988], ["Ge", "2b", "1/3", "2/3", 0.8139], ["S", "2b", "1/3", "2/3", 0.1921], ["S", "6c", 0.1023, 0.5811, 0.6526], ["S", "6c", 0.1067, 0.2746, 0.9381]], "relaxed_in": "r²SCAN", "starting_structure": "a guess, made by putting other elements into another crystal's structure, and relaxing or resizing it with learned potentials"}, "values": {"mean_charges_e": {"Ag": 0.23, "Y": 2.05, "Ge": 1.43, "S": -1.12}, "charges_of_unlike_sites_e": {"S1": -1.06, "S2": -1.05, "S3": -1.2}, "mean_basin_volumes_Å3": {"Ag": 17.3, "Y": 14.7, "Ge": 11.7, "S": 25.4}}, "ground_state": {"method": "r²SCAN", "program": "our DFT code", "energy_above_hull_meV_per_atom": 14, "magnetic_order": "none"}, "run_times": {"this_property": ["Our DFT code, r²SCAN single point with Bader charges (24 atoms, 112 k-points): 18 s on 16 vCPUs (AMD EPYC)."]}}